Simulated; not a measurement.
{"material": "Cc Cu₂SnS₃(010) on Pnma Sb₂S₃(100)", "family": "junctions of semiconductors and insulators", "design": {"substrate": "Sb2S3", "film": "Cu2SnS3", "fit": 1}, "method": "One abrupt interface between two stoichiometric slabs in vacuum, at 0 K, with the film strained to the substrate. Indices are on the axes of each space group's standard setting. Each crystal was relaxed beforehand in r²SCAN+rVV10 in VASP. The learned potential PET-MAD ranked its faces and endings, and with D3 chose the arrangement, and but for magnetic metals and some other magnets set the film's thinning and inner displacements and each slab's far face, which DFT holds as they are. r²SCAN+rVV10 in our DFT code (PAW, 480 eV, dipole correction) relaxed up to 6 Å on each side of the interface, and the same atoms of each slab alone, for up to three pairs of endings. The values are those of the pair with the highest work of separation less the cost of its two cuts, which is the potential's less what the bare slabs gain in DFT. Band edges are those of the unstrained bulk crystals in HSE06, plus any spin–orbit shift from r²SCAN in VASP, lined up by the atoms' potentials in each slab's middle, and followed to the interface along any field there.", "check_against_measurements": {"summary": "The valence offsets were compared with published measurements on 103 pairs, whatever face was measured, and the conduction offsets on 40, many of them derived from measured gaps. They were 0.91 and 0.93 eV off (root mean square). Half of the valence offsets were within 0.38 eV, but 19 missed by over 1 eV, and the worst by 3.9 eV. Sorted afterwards, those with a face that is said to be made neutral by a partly filled plane, or with a warning of a field, did no better than predicting no change, and those with a gap of over 6 eV were about 1.2 eV off. The work and the dipole are unchecked. About a fifth of the library was added after this comparison: most of its magnets, ordered alloys and semimetals, every crystal of over 24 atoms, and those with Pr, Nd or a noble gas.", "properties": {"valence offset": {"bar": "missed, with a mean error in a change of 0.92 eV, against a bar of 0.35 and 1.76 for predicting no change", "least_change_taken_as_resolved": "0.95 eV"}, "conduction offset": {"bar": "missed, with a mean error in a change of 0.70 eV, against a bar of 0.35 and 1.42 for predicting no change", "least_change_taken_as_resolved": "0.95 eV"}}}, "known_limit": "Our DFT code often warns that a k-mesh, which is shifted off Γ, lacks the crystal's symmetry. For 107 bulk crystals with that warning, the HSE06 gaps were within 0.1 eV of VASP's. Its effect on the slabs is untested.", "warnings": ["Nothing tests how far the two crystals would react in time, or whether this interface could be grown. Other faces, endings or oxygen contents can give very different values."], "caution": "Some of these results are doubtful; see the notes after them.", "substrate": {"formula": "Sb2S3", "space_group": "Pnma", "lattice_lengths_A": [11.443, 3.839, 11.22], "face": "(100)", "cells_in_the_ending": 1, "outer_planes_before_relaxing": "S, SbS at 0.8 Å, SbS at 1.9 Å, SbS at 2.8 Å", "on_the_relaxed_bare_face": "each element's outermost atom lies at a depth of 0.0 Å for S and 0.7 Å for Sb", "hse06_gap_eV": 1.78, "r2scan_rvv10_gap_without_spin_orbit_coupling_eV": 1.47, "spin_orbit_coupling_included": true, "bare_ionisation_energy_eV": 5.78, "bare_electron_affinity_eV": 4.0}, "film": {"formula": "Cu2SnS3", "space_group": "Cc", "lattice_lengths_A": [6.613, 11.466, 6.634], "face": "(010)", "cells_in_the_ending": 1, "outer_planes_before_relaxing": "CuSnS₂, Cu₂S₂ at 1.9 Å", "on_the_relaxed_bare_face": "each element's outermost atom lies at a depth of 0.0 Å for S, 0.7 Å for Cu and 0.8 Å for Sn", "note": "The lattice lengths are the unstrained crystal's, and the bare levels the strained film's.", "hse06_gap_eV": 0.6, "r2scan_rvv10_gap_without_spin_orbit_coupling_eV": 0.04, "spin_orbit_coupling_included": true, "bare_ionisation_energy_eV": 5.61, "bare_electron_affinity_eV": 5.0}, "fit": "2 cells of Cu₂SnS₃(010) on 2 of Sb₂S₃(100), with [101] along [010], in 86.1 Å² and 176 atoms; the film is strained by +3.7% and +0.5% in the plane and −2.1% along its normal", "values": {"valence_offset_eV": 0.48, "conduction_offset_eV": -0.7, "work_of_separation_J_per_m2": 0.4, "shortest_distance_across_A": 2.29, "interface_dipole_eV": 0.3, "alignment": "straddling (type I), with the lower conduction edge in Cu₂SnS₃ and the higher valence edge in Cu₂SnS₃"}, "standard_errors": {}, "definitions": {"valence_offset_eV": "The film's valence edge less the substrate's.", "conduction_offset_eV": "The film's conduction edge less the substrate's.", "work_of_separation_J_per_m2": "The energy to part the interface into two relaxed slabs, with the film still strained.", "shortest_distance_across_A": "The shortest distance between an atom of the substrate and one of the film.", "interface_dipole_eV": "How far joining raises the film's levels against the substrate's, from where a common vacuum level puts them."}, "search": ["the learned potential PET-MAD, with D3's dispersion, relaxed 32 placings of 2 pairs of endings, and has a work of separation of 0.46 J/m² for this one", "Sb₂S₃ ends, before relaxing and in one cell of its face, in S, SbS at 0.8 Å, SbS at 1.9 Å, SbS at 2.8 Å", "Cu₂SnS₃ ends, before relaxing and in one cell of its face, in CuSnS₂, Cu₂S₂ at 1.9 Å"], "other_endings": ["in the same DFT with Cu₂SnS₃ ending in CuS, CuSnS₂ at 2.0 Å (the cut goes through a plane of Cu₂S₂, and leaves it partly filled, with CuS), which ranks 0.15 J/m² behind: valence offset +0.73 eV, conduction offset −0.46 eV, dipole +0.75 eV and work of separation 0.25 J/m², with a bare ionisation energy of 5.81 eV for Cu₂SnS₃ and Cu–S nearest across (its joined cell's furthest atom, of S, moved 0.98 Å)"], "bonding": "shortest distance across 2.29 Å (Cu–S, the film's atom first); contacts within 1.17 times their covalent radii and 0.7 Å of both atoms' shortest: Cu–S 1.2 per nm² at 2.29 Å, Sn–S 1.2 per nm² at 2.54 Å", "structure": {"cell_A": [[7.678, 0.0, 0.0], [0.0, 11.22, 0.0], [0.0, 0.0, 60.48]], "symbols": "S Sb S S Sb Sb S S Sb S S Sb S S Sb Sb S S Sb S S Sb S S Sb Sb S S Sb S S Sb S S Sb Sb S S Sb S S Sb S S Sb Sb S S Sb S S Sb S S Sb Sb S S Sb S S Sb S S Sb Sb S S Sb S S Sb S S Sb Sb S S Sb S Cu S S Sn S Cu Cu S Sn S S Cu Cu S S Sn S Cu Cu S Sn S S Cu Cu S S Sn S Cu Cu S Sn S S Cu Cu S S Sn S Cu Cu S Sn S S Cu Cu S S Sn S Cu Cu S Sn S S Cu Cu S S Sn S Cu Cu S Sn S S Cu Cu S S Sn S Cu Cu S Sn S S Cu Cu S S Sn S Cu Cu S Sn S S Cu", "substrate_atoms": 80, "positions_from_the_learned_potential_A": [[0.95, 2.08, 7.94], [2.87, 0.43, 8.63], [2.87, 4.95, 8.68], [0.96, 9.77, 9.75], [0.95, 3.83, 9.86], [2.87, 7.6, 10.61], [2.87, 1.31, 10.9], [0.95, 6.25, 11.65], [0.95, 10.8, 11.99], [2.87, 9.02, 12.66], [0.96, 3.47, 13.67], [2.88, 5.22, 14.32], [2.88, 0.68, 14.59], [0.96, 6.98, 15.44], [0.96, 1.95, 15.68], [2.88, 9.27, 16.34], [2.88, 4.24, 16.58], [0.96, 10.54, 17.43], [0.96, 6.0, 17.7], [2.88, 7.75, 18.36], [0.96, 2.14, 19.39], [2.88, 0.39, 20.04], [2.88, 4.93, 20.31], [0.96, 9.85, 21.16], [0.96, 3.66, 21.41], [2.88, 7.56, 22.06], [2.88, 1.37, 22.31], [0.96, 6.29, 23.15], [0.96, 10.83, 23.43], [2.88, 9.08, 24.08], [0.92, 3.53, 25.18], [2.89, 5.45, 25.92], [2.89, 0.78, 26.05], [1.02, 7.01, 26.97], [1.02, 2.05, 27.17], [2.89, 9.25, 27.86], [2.89, 4.14, 28.08], [0.91, 10.57, 28.83], [0.98, 5.94, 29.31], [2.89, 7.77, 29.98], [4.79, 2.08, 7.94], [6.71, 0.43, 8.63], [6.71, 4.95, 8.68], [4.79, 9.77, 9.75], [4.79, 3.83, 9.86], [6.71, 7.6, 10.61], [6.71, 1.31, 10.9], [4.79, 6.25, 11.65], [4.79, 10.8, 11.99], [6.71, 9.02, 12.66], [4.8, 3.47, 13.67], [6.72, 5.22, 14.32], [6.72, 0.68, 14.59], [4.8, 6.98, 15.44], [4.8, 1.95, 15.68], [6.72, 9.27, 16.34], [6.72, 4.24, 16.58], [4.8, 10.54, 17.43], [4.8, 6.0, 17.7], [6.72, 7.75, 18.36], [4.8, 2.14, 19.39], [6.72, 0.39, 20.04], [6.72, 4.93, 20.31], [4.8, 9.85, 21.16], [4.8, 3.66, 21.41], [6.72, 7.56, 22.06], [6.72, 1.37, 22.31], [4.8, 6.29, 23.15], [4.8, 10.83, 23.43], [6.72, 9.08, 24.08], [4.86, 3.53, 25.18], [6.73, 5.25, 25.86], [6.73, 0.72, 26.03], [4.76, 7.0, 26.97], [4.75, 2.05, 27.17], [6.73, 9.74, 27.43], [6.73, 4.27, 28.17], [4.87, 10.57, 28.83], [4.8, 5.93, 29.31], [6.72, 7.64, 29.86], [1.0, 6.26, 51.86], [2.83, 7.33, 52.5], [6.84, 7.32, 52.54], [4.85, 6.3, 51.77], [4.8, 9.96, 50.67], [6.71, 3.07, 50.65], [2.84, 2.99, 50.63], [4.77, 4.29, 50.46], [0.84, 5.88, 48.8], [2.95, 7.27, 48.75], [6.6, 7.35, 48.67], [4.83, 5.87, 48.77], [2.91, 3.09, 46.83], [4.68, 4.57, 46.8], [4.88, 10.09, 46.73], [6.6, 3.11, 46.71], [6.69, 7.22, 45.06], [4.77, 5.95, 44.96], [4.77, 0.34, 44.92], [2.85, 7.22, 44.82], [6.6, 8.72, 43.18], [4.88, 4.48, 43.15], [4.68, 10.18, 43.09], [2.92, 8.7, 43.05], [0.99, 5.9, 41.22], [2.76, 7.38, 41.18], [6.8, 7.28, 41.12], [4.68, 5.91, 41.09], [4.77, 10.02, 39.45], [6.69, 3.14, 39.35], [2.85, 3.14, 39.31], [4.77, 4.42, 39.2], [0.84, 5.91, 37.56], [2.96, 7.29, 37.54], [6.6, 7.38, 37.47], [4.84, 5.9, 37.43], [2.92, 3.11, 35.59], [4.68, 4.58, 35.59], [4.89, 10.09, 35.53], [6.61, 3.12, 35.47], [6.71, 7.16, 33.83], [4.8, 5.85, 33.66], [4.75, 0.43, 33.73], [2.88, 7.11, 33.62], [6.72, 8.88, 32.09], [4.78, 4.47, 31.86], [4.7, 10.15, 32.06], [2.86, 8.82, 32.09], [4.83, 0.65, 51.86], [6.67, 1.72, 52.5], [3.01, 1.71, 52.54], [1.01, 0.69, 51.77], [0.96, 4.35, 50.67], [2.87, 8.68, 50.65], [6.68, 8.6, 50.63], [0.93, 9.9, 50.46], [4.68, 0.27, 48.8], [6.79, 1.66, 48.75], [2.76, 1.74, 48.67], [0.99, 0.26, 48.77], [6.75, 8.7, 46.83], [0.84, 10.18, 46.8], [1.04, 4.48, 46.73], [2.76, 8.72, 46.71], [2.85, 1.61, 45.06], [0.93, 0.34, 44.96], [0.93, 5.95, 44.92], [6.69, 1.61, 44.82], [2.76, 3.11, 43.18], [1.04, 10.09, 43.15], [0.84, 4.57, 43.09], [6.76, 3.09, 43.05], [4.83, 0.29, 41.22], [6.6, 1.77, 41.18], [2.96, 1.67, 41.12], [0.84, 0.3, 41.09], [0.93, 4.41, 39.45], [2.85, 8.76, 39.35], [6.69, 8.75, 39.31], [0.93, 10.03, 39.2], [4.68, 0.3, 37.56], [6.8, 1.68, 37.54], [2.76, 1.77, 37.47], [1.0, 0.29, 37.43], [6.76, 8.67, 35.57], [0.83, 10.15, 35.63], [1.05, 4.49, 35.52], [2.77, 8.7, 35.43], [2.86, 1.69, 33.84], [1.01, 0.37, 33.82], [0.94, 5.89, 33.61], [6.73, 1.6, 33.6], [2.87, 2.77, 31.53], [1.06, 10.17, 32.06], [0.96, 4.46, 31.86], [6.71, 3.48, 32.31]], "relaxed_positions_A": [[0.95, 2.08, 7.94], [2.87, 0.43, 8.63], [2.87, 4.95, 8.68], [0.96, 9.77, 9.75], [0.95, 3.83, 9.86], [2.87, 7.6, 10.61], [2.87, 1.31, 10.9], [0.95, 6.25, 11.65], [0.95, 10.8, 11.99], [2.87, 9.02, 12.66], [0.96, 3.47, 13.67], [2.88, 5.22, 14.32], [2.88, 0.68, 14.59], [0.96, 6.98, 15.44], [0.96, 1.95, 15.68], [2.88, 9.27, 16.34], [2.88, 4.24, 16.58], [0.96, 10.54, 17.43], [0.96, 6.0, 17.7], [2.88, 7.75, 18.36], [0.96, 2.14, 19.39], [2.88, 0.39, 20.04], [2.88, 4.93, 20.31], [0.96, 9.85, 21.16], [0.96, 3.66, 21.41], [2.88, 7.56, 22.06], [2.88, 1.37, 22.31], [0.96, 6.29, 23.15], [0.96, 10.83, 23.43], [2.88, 9.08, 24.08], [0.92, 3.52, 25.17], [2.89, 5.44, 25.9], [2.89, 0.76, 26.04], [1.01, 7.0, 26.94], [1.02, 2.04, 27.16], [2.89, 9.3, 27.84], [2.89, 4.15, 28.08], [0.93, 10.61, 28.83], [0.98, 5.96, 29.28], [2.89, 7.8, 29.94], [4.79, 2.08, 7.94], [6.71, 0.43, 8.63], [6.71, 4.95, 8.68], [4.79, 9.77, 9.75], [4.79, 3.83, 9.86], [6.71, 7.6, 10.61], [6.71, 1.31, 10.9], [4.79, 6.25, 11.65], [4.79, 10.8, 11.99], [6.71, 9.02, 12.66], [4.8, 3.47, 13.67], [6.72, 5.22, 14.32], [6.72, 0.68, 14.59], [4.8, 6.98, 15.44], [4.8, 1.95, 15.68], [6.72, 9.27, 16.34], [6.72, 4.24, 16.58], [4.8, 10.54, 17.43], [4.8, 6.0, 17.7], [6.72, 7.75, 18.36], [4.8, 2.14, 19.39], [6.72, 0.39, 20.04], [6.72, 4.93, 20.31], [4.8, 9.85, 21.16], [4.8, 3.66, 21.41], [6.72, 7.56, 22.06], [6.72, 1.37, 22.31], [4.8, 6.29, 23.15], [4.8, 10.83, 23.43], [6.72, 9.08, 24.08], [4.86, 3.52, 25.17], [6.73, 5.25, 25.84], [6.73, 0.69, 26.02], [4.76, 7.0, 26.94], [4.75, 2.04, 27.16], [6.73, 9.73, 27.48], [6.73, 4.28, 28.15], [4.85, 10.61, 28.83], [4.79, 5.95, 29.28], [6.73, 7.69, 29.86], [0.98, 6.25, 51.87], [2.82, 7.32, 52.51], [6.83, 7.31, 52.55], [4.84, 6.29, 51.78], [4.78, 9.95, 50.68], [6.7, 3.07, 50.66], [2.83, 2.98, 50.64], [4.75, 4.28, 50.46], [0.83, 5.87, 48.81], [2.94, 7.27, 48.76], [6.59, 7.35, 48.68], [4.82, 5.86, 48.78], [2.9, 3.08, 46.84], [4.67, 4.57, 46.8], [4.87, 10.08, 46.74], [6.58, 3.1, 46.72], [6.68, 7.21, 45.07], [4.76, 5.94, 44.97], [4.76, 0.33, 44.93], [2.84, 7.21, 44.83], [6.59, 8.71, 43.19], [4.87, 4.47, 43.16], [4.67, 10.18, 43.1], [2.91, 8.69, 43.06], [0.98, 5.89, 41.23], [2.75, 7.37, 41.19], [6.79, 7.28, 41.13], [4.66, 5.91, 41.1], [4.76, 10.02, 39.46], [6.68, 3.14, 39.35], [2.84, 3.14, 39.32], [4.76, 4.41, 39.21], [0.83, 5.9, 37.57], [2.95, 7.28, 37.55], [6.59, 7.37, 37.48], [4.83, 5.89, 37.44], [2.93, 3.1, 35.61], [4.67, 4.58, 35.58], [4.89, 10.08, 35.54], [6.61, 3.11, 35.48], [6.71, 7.15, 33.82], [4.78, 5.87, 33.66], [4.76, 0.44, 33.76], [2.88, 7.13, 33.6], [6.72, 8.88, 32.1], [4.78, 4.46, 31.87], [4.7, 10.15, 32.08], [2.86, 8.81, 32.0], [4.82, 0.64, 51.87], [6.66, 1.71, 52.51], [2.99, 1.7, 52.55], [1.0, 0.68, 51.78], [0.95, 4.34, 50.68], [2.86, 8.68, 50.66], [6.66, 8.59, 50.64], [0.92, 9.89, 50.46], [4.67, 0.26, 48.81], [6.77, 1.66, 48.76], [2.75, 1.74, 48.68], [0.98, 0.25, 48.78], [6.74, 8.69, 46.84], [0.83, 10.18, 46.8], [1.03, 4.47, 46.74], [2.75, 8.71, 46.72], [2.84, 1.6, 45.07], [0.92, 0.33, 44.97], [0.92, 5.94, 44.93], [6.68, 1.6, 44.83], [2.75, 3.1, 43.19], [1.03, 10.08, 43.16], [0.83, 4.57, 43.1], [6.75, 3.08, 43.06], [4.82, 0.28, 41.23], [6.59, 1.76, 41.19], [2.95, 1.67, 41.13], [0.83, 0.3, 41.1], [0.92, 4.41, 39.46], [2.84, 8.75, 39.35], [6.68, 8.75, 39.32], [0.92, 10.02, 39.21], [4.67, 0.29, 37.57], [6.79, 1.67, 37.55], [2.75, 1.76, 37.48], [0.99, 0.28, 37.44], [6.75, 8.65, 35.57], [0.81, 10.15, 35.63], [1.05, 4.49, 35.51], [2.77, 8.7, 35.44], [2.87, 1.67, 33.86], [1.02, 0.37, 33.84], [0.97, 5.9, 33.62], [6.73, 1.59, 33.61], [2.87, 2.78, 31.55], [1.07, 10.18, 32.08], [0.95, 4.45, 31.87], [6.7, 3.47, 32.31]], "largest_force_eV_per_A": 0.04}, "notes_on_the_results": {"warnings": ["r²SCAN all but closes Cu₂SnS₃'s gap, so its edges are less sure.", "The joined cell has next to no gap in r²SCAN, so the offsets depend on how the states there are filled."]}, "run_times": ["structure search with the learned potential PET-MAD and D3 (176 atoms): 394 s on 16 vCPUs (AMD EPYC).", "r²SCAN+rVV10 potentials and edges of a bulk crystal in our DFT code, 2 runs (12 to 20 atoms): 6 to 27 s each on 16 vCPUs (AMD EPYC, Intel Xeon).", "HSE06 band edges of a bulk crystal in our DFT code, 2 runs (12 to 20 atoms): 18 to 27 s each on 16 vCPUs (AMD EPYC).", "r²SCAN+rVV10 relaxation of a slab in our DFT code, 5 runs (80 to 176 atoms): 88 to 566 s each on 16 vCPUs (AMD EPYC).", "r²SCAN+rVV10 single point of a slab in our DFT code, 5 runs (80 to 176 atoms): 49 to 390 s each on 16 vCPUs (AMD EPYC)."]}